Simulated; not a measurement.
{"formula": "Fr2GaAlSe4", "space_group": "C2", "property": "Bader charges", "method": {"name": "r²SCAN+rVV10, with Bader's analysis of the density", "program": "our DFT code", "known_error": "In our tests on over 100 crystals, our DFT code's and VASP's mean charges of an element differed by 0.01 e in the median, and by about 0.3 e at most, in perchlorates, where our DFT code's match a calculation with all the electrons."}, "notes": ["A Bader charge is not an oxidation state: in a salt it's usually smaller, and in an alloy it also counts how the atoms share the space.", "Our own script averages the atoms' charges, and gives any maximum of the density on a bond between two like atoms of a non-metal or metalloid to those atoms.", "The values leave out spin–orbit coupling.", "The remaining notes are on the crystal's structure and ground state.", "Nearly all the compounds of Fr from which the hull is built are copies of like elements' compounds, so a missing competing phase is likelier than usual.", "The gap in r²SCAN+rVV10 is typically 20 to 30% too narrow, by our tests."], "values": {"mean_charges_e": {"Fr": 0.83, "Ga": 1.06, "Al": 2.23, "Se": -1.24}, "mean_basin_volumes_Å3": {"Fr": 44.1, "Ga": 14.0, "Al": 6.0, "Se": 41.7}}, "structure": {"cell": {"a": 7.674, "b": 12.782, "c": 6.119, "beta": 113.32}, "sites": [["Fr", "2a", 0, 0, 0], ["Fr", "2b", 0, 0.2859, 0.5], ["Ga", "2a", 0, 0.641, 0], ["Al", "2b", 0, 0.6453, 0.5], ["Se", "4c", 0.1845, 0.5396, 0.3472], ["Se", "4c", 0.1838, 0.7471, 0.8427]], "relaxed_in": "r²SCAN+rVV10", "starting_structure": "a guess, made by putting other elements into another crystal's structure, with its cell estimated from like compounds, by learned potentials and a fit to DFT's volumes"}, "ground_state": {"method": "r²SCAN+rVV10", "program": "our DFT code", "energy_above_hull_meV_per_atom": 2, "magnetic_order": "none"}, "run_times": {"this_property": ["Our DFT code, r²SCAN+rVV10 single point with Bader charges (8 atoms, 150 k-points): 34 s on 4 vCPUs (AMD EPYC)."]}}